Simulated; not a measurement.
{"material": "P4/mmm FePt(101) on C2/c Nb₂O₅(100)", "family": "metals on semiconductors and insulators", "design": {"substrate": "Nb2O5", "film": "FePt", "fit": 1}, "method": "One abrupt interface between two stoichiometric slabs in vacuum, at 0 K, with the film strained to the substrate. Indices are on the axes of each space group's standard setting. Each crystal was relaxed beforehand in r²SCAN+rVV10 in VASP. The learned potential PET-MAD ranked its faces and endings, and with D3 chose the arrangement, and but for magnetic metals and some other magnets set the film's thinning and inner displacements and each slab's far face, which DFT holds as they are. r²SCAN+rVV10 in our DFT code (PAW, 480 eV, dipole correction) relaxed up to 6 Å on each side of the interface, and the same atoms of each slab alone, for up to three pairs of endings. The values are those of the pair with the highest work of separation less the cost of its two cuts, which is the potential's less what the bare slabs gain in DFT. Band edges are those of the unstrained bulk crystals in HSE06, plus any spin–orbit shift from r²SCAN in VASP, lined up by the atoms' potentials in each slab's middle, and followed to the interface along any field there.", "check_against_measurements": {"summary": "The barriers were compared with published measurements on 249 pairs, whatever face was measured and with a pair's two barriers related by its measured gap, and were 0.45 eV off for electrons and 0.53 for holes (root mean square), with the largest misses on wide gaps. Their differences between two substrates under one metal beat predicting none, though for electrons only narrowly without the gaps of over 5 eV, but those between two metals on one substrate didn't: they were 0.44 eV off against 0.38, though 70% of those measured at 0.2 eV or more had the right sign. The works were compared with those of 62 pairs, mostly from liquid drops on ceramics or glass and then raised by 28% (the median by which the solid metals' calculated surface energies exceed their liquids' measured surface tensions), and were 0.76 J/m² too high on average, most of all on nitrides, SiC and diamond, and their differences were worse than predicting none (1.04 against 0.54 J/m²). The dipole is unchecked. Where two metals' barriers were calculated to differ by 0.65 eV or more, the measured difference was typically a third of that, so a ranking of metals is the calculation's, and may not hold in real contacts. The 25 electron barriers that were calculated at 0.6 eV or less, with 1.5 eV or more for holes, were 0.5 eV too low on average. About a fifth of the library was added after this comparison: most of its magnets, ordered alloys and semimetals, every crystal of over 24 atoms, and those with Pr, Nd or a noble gas. Eleven electron barriers with those metals, seven of them Cr's, were then 0.77 eV off, or 0.43 without Cr on BN, which was 2.2 eV too low. Three more were stopped unfinished.", "properties": {"electron barrier": {"bar": "missed, with an error in a change of substrate of 0.63 eV, against a bar of 0.40 and 1.31 for predicting no change", "least_change_taken_as_resolved": "0.65 eV"}, "hole barrier": {"bar": "missed, with an error in a change of substrate of 0.80 eV, against a bar of 0.40 and 1.71 for predicting no change", "least_change_taken_as_resolved": "0.8 eV"}}, "failed": {"a barrier's change between two metals on one substrate": "an error of 0.44 eV, against a bar of 0.40 and 0.38 for predicting no change", "work of separation": "an error in a change of 1.04 J/m², against a bar of 0.45 and 0.54 for predicting no change"}}, "known_limit": "Against measurements of liquid metals on crystals with a gap, this method's works of separation did worse than predicting no change. They are those of ideal, clean faces, and can be many times the measured ones, above all on diamond, SiC and nitrides. Our DFT code often warns that a k-mesh, which is shifted off Γ, lacks the crystal's symmetry. For 107 bulk crystals with that warning, the HSE06 gaps were within 0.1 eV of VASP's. Its effect on the slabs is untested.", "warnings": ["Nothing tests how far the two crystals would react in time, or whether this interface could be grown. Other faces, endings or oxygen contents can give very different values."], "caution": "Some of these results are doubtful; see the notes after them.", "substrate": {"formula": "Nb2O5", "space_group": "C2/c", "lattice_lengths_A": [12.77, 4.868, 5.545], "face": "(100)", "cells_in_the_ending": 1, "outer_planes_before_relaxing": "O₂, Nb₂ at 0.8 Å, O₂ at 1.2 Å, O₂ at 2.5 Å", "on_the_relaxed_bare_face": "each element's outermost atom lies at a depth of 0.0 Å for O and 0.8 Å for Nb", "hse06_gap_eV": 4.11, "r2scan_rvv10_gap_without_spin_orbit_coupling_eV": 3.09, "spin_orbit_coupling_included": true, "bare_ionisation_energy_eV": 8.83, "bare_electron_affinity_eV": 4.72}, "film": {"formula": "FePt", "space_group": "P4/mmm", "lattice_lengths_A": [2.727, 2.727, 3.709], "face": "(101)", "cells_in_the_ending": 1, "outer_planes_before_relaxing": "FePt, FePt at 2.2 Å", "on_the_relaxed_bare_face": "each element's outermost atom lies at a depth of 0.0 Å for Pt and 0.1 Å for Fe", "note": "The lattice lengths are the unstrained crystal's, and the bare levels the strained film's.", "bare_work_function_eV": 4.88}, "fit": "4 cells of FePt(101) on 2 of Nb₂O₅(100), with [1-1-1] along [001], in 54.0 Å² and 132 atoms; the film is strained by +4.8% and +2.5% in the plane and −4.0% along its normal", "values": {"electron_barrier_eV": 0.48, "hole_barrier_eV": 3.63, "work_of_separation_J_per_m2": 1.51, "shortest_distance_across_A": 1.91, "interface_dipole_eV": -0.32}, "standard_errors": {}, "definitions": {"electron_barrier_eV": "The substrate's conduction edge less the Fermi level.", "hole_barrier_eV": "The Fermi level less the substrate's valence edge.", "work_of_separation_J_per_m2": "The energy to part the interface into two relaxed slabs, with the film still strained.", "shortest_distance_across_A": "The shortest distance between an atom of the substrate and one of the film.", "interface_dipole_eV": "How far joining raises the film's levels against the substrate's, from where a common vacuum level puts them."}, "search": ["the learned potential PET-MAD, with D3's dispersion, relaxed 32 placings, and has a work of separation of 2.01 J/m² for this one", "Nb₂O₅ ends, before relaxing and in one cell of its face, in O₂, Nb₂ at 0.8 Å, O₂ at 1.2 Å, O₂ at 2.5 Å", "FePt ends, before relaxing and in one cell of its face, in FePt, FePt at 2.2 Å", "FePt's (101) is (111) on the fcc-like axes that are often used for it", "the potential has no spin, and was given Cr in place of Fe", "in the search, ferromagnetic FePt kept its bulk's structure throughout"], "other_endings": [], "bonding": "shortest distance across 1.91 Å (Fe–O, the film's atom first); contacts within 1.17 times their covalent radii and 0.7 Å of both atoms' shortest: Fe–O 7.4 per nm² at 1.91–2.10 Å, Pt–O 3.7 per nm² at 2.14–2.21 Å, Pt–Nb 5.6 per nm² at 2.82–2.91 Å", "structure": {"cell_A": [[0.0, 5.545, 0.0], [-9.736, 0.0, 0.0], [0.0, 0.0, 43.2]], "symbols": "O O Nb Nb O O O O O O Nb Nb O O O O Nb Nb O O O O O O Nb Nb O O O O Nb Nb O O O O O O Nb Nb O O O O Nb Nb O O O O O O Nb Nb O O O O Nb Nb O O O O O O Nb Nb O O O O Nb Nb O O O O O O Nb Nb O O Fe Pt Fe Pt Fe Pt Fe Pt Fe Pt Fe Pt Fe Pt Fe Pt Fe Pt Fe Pt Fe Pt Fe Pt Fe Pt Fe Pt Fe Pt Fe Pt Fe Pt Fe Pt Fe Pt Fe Pt Fe Pt Fe Pt Fe Pt Fe Pt", "substrate_atoms": 84, "positions_from_the_learned_potential_A": [[-4.73, 5.12, 6.69], [-0.14, 2.35, 6.69], [-3.79, 3.54, 7.49], [-1.09, 0.77, 7.49], [-2.54, 2.12, 7.47], [-2.33, 4.9, 7.47], [-0.51, 0.87, 9.28], [-4.36, 3.64, 9.28], [-2.15, 2.78, 10.61], [-2.72, 0.01, 10.61], [-1.18, 1.32, 11.01], [-3.68, 4.09, 11.02], [-0.35, 4.97, 11.82], [-4.52, 2.2, 11.82], [-2.08, 1.14, 12.91], [-2.79, 3.91, 12.91], [-1.26, 4.81, 13.73], [-3.61, 2.03, 13.73], [-0.28, 3.34, 14.11], [-4.59, 0.57, 14.11], [-2.92, 2.5, 15.45], [-1.95, 5.27, 15.45], [-4.59, 4.43, 16.79], [-0.28, 1.66, 16.79], [-3.61, 2.97, 17.17], [-1.26, 0.19, 17.17], [-2.79, 1.09, 17.99], [-2.08, 3.86, 17.99], [-4.51, 2.79, 19.09], [-0.36, 0.05, 19.11], [-3.67, 0.9, 19.83], [-1.18, 3.7, 19.92], [-2.76, 4.95, 20.25], [-2.12, 2.21, 20.33], [-0.64, 4.34, 21.67], [-4.3, 1.24, 21.63], [-2.18, 0.65, 24.01], [-2.81, 3.36, 22.91], [-1.26, 4.4, 23.49], [-3.63, 1.74, 23.31], [-0.31, 2.74, 23.86], [-4.56, 5.37, 23.94], [-9.59, 5.12, 6.69], [-5.01, 2.35, 6.69], [-8.66, 3.54, 7.49], [-5.95, 0.77, 7.49], [-7.41, 2.12, 7.47], [-7.2, 4.9, 7.47], [-5.38, 0.87, 9.28], [-9.22, 3.64, 9.28], [-7.02, 2.78, 10.61], [-7.58, 0.01, 10.61], [-6.05, 1.32, 11.01], [-8.55, 4.09, 11.02], [-5.22, 4.97, 11.82], [-9.38, 2.2, 11.82], [-6.95, 1.14, 12.91], [-7.65, 3.91, 12.91], [-6.13, 4.81, 13.73], [-8.48, 2.03, 13.73], [-5.14, 3.34, 14.11], [-9.46, 0.57, 14.11], [-7.79, 2.5, 15.45], [-6.82, 5.27, 15.45], [-9.46, 4.43, 16.79], [-5.14, 1.66, 16.79], [-8.48, 2.97, 17.17], [-6.13, 0.19, 17.17], [-7.65, 1.09, 17.99], [-6.95, 3.86, 17.99], [-9.38, 2.81, 19.12], [-5.23, 0.02, 19.1], [-8.56, 0.91, 19.9], [-6.07, 3.66, 19.81], [-7.6, 4.98, 20.31], [-6.99, 2.19, 20.24], [-5.43, 3.94, 21.63], [-9.08, 1.49, 21.7], [-6.96, 0.52, 22.91], [-7.5, 3.36, 24.02], [-6.06, 4.49, 23.29], [-8.48, 1.6, 23.5], [-5.1, 2.57, 24.15], [-9.42, 5.49, 24.11], [-9.15, 0.56, 36.51], [-9.15, 3.34, 36.51], [-8.29, 2.02, 34.41], [-0.99, 0.64, 34.41], [-7.44, 3.48, 32.3], [-0.14, 2.1, 32.3], [-9.02, 0.78, 30.19], [-9.02, 3.56, 30.19], [-8.17, 2.24, 28.08], [-0.86, 0.86, 28.08], [-0.01, 5.09, 25.97], [-0.01, 2.32, 25.97], [-1.85, 1.95, 36.51], [-1.85, 4.72, 36.51], [-0.99, 3.41, 34.41], [-3.43, 2.02, 34.41], [-0.14, 4.87, 32.3], [-2.57, 3.48, 32.3], [-1.72, 2.17, 30.19], [-1.72, 4.94, 30.19], [-0.86, 3.63, 28.08], [-3.3, 2.24, 28.08], [-2.44, 0.93, 25.97], [-2.44, 3.7, 25.97], [-4.28, 3.34, 36.51], [-4.28, 0.56, 36.51], [-3.43, 4.8, 34.41], [-5.86, 3.41, 34.41], [-2.57, 0.71, 32.3], [-5.01, 4.87, 32.3], [-4.15, 3.56, 30.19], [-4.15, 0.78, 30.19], [-3.3, 5.01, 28.08], [-5.73, 3.63, 28.08], [-4.88, 2.32, 25.97], [-4.88, 5.09, 25.97], [-6.71, 4.72, 36.51], [-6.71, 1.95, 36.51], [-5.86, 0.64, 34.41], [-8.29, 4.8, 34.41], [-5.01, 2.1, 32.3], [-7.44, 0.71, 32.3], [-6.59, 4.94, 30.19], [-6.59, 2.17, 30.19], [-5.73, 0.86, 28.08], [-8.17, 5.01, 28.08], [-7.31, 3.7, 25.97], [-7.31, 0.93, 25.97]], "relaxed_positions_A": [[-4.73, 5.12, 6.69], [-0.14, 2.35, 6.69], [-3.79, 3.54, 7.49], [-1.09, 0.77, 7.49], [-2.54, 2.12, 7.47], [-2.33, 4.9, 7.47], [-0.51, 0.87, 9.28], [-4.36, 3.64, 9.28], [-2.15, 2.78, 10.61], [-2.72, 0.01, 10.61], [-1.18, 1.32, 11.01], [-3.68, 4.09, 11.02], [-0.35, 4.97, 11.82], [-4.52, 2.2, 11.82], [-2.08, 1.14, 12.91], [-2.79, 3.91, 12.91], [-1.26, 4.81, 13.73], [-3.61, 2.03, 13.73], [-0.28, 3.34, 14.11], [-4.59, 0.57, 14.11], [-2.92, 2.5, 15.45], [-1.95, 5.27, 15.45], [-4.59, 4.43, 16.79], [-0.28, 1.66, 16.79], [-3.61, 2.97, 17.17], [-1.26, 0.19, 17.17], [-2.79, 1.09, 17.99], [-2.08, 3.86, 17.99], [-4.51, 2.8, 19.07], [-0.36, 0.04, 19.09], [-3.68, 0.91, 19.84], [-1.17, 3.7, 19.91], [-2.74, 4.99, 20.25], [-2.14, 2.23, 20.32], [-0.57, 4.32, 21.62], [-4.38, 1.29, 21.59], [-2.17, 0.68, 23.79], [-2.77, 3.41, 22.88], [-1.24, 4.46, 23.43], [-3.67, 1.81, 23.24], [-0.3, 2.79, 23.88], [-4.6, 5.53, 24.0], [-9.59, 5.12, 6.69], [-5.01, 2.35, 6.69], [-8.66, 3.54, 7.49], [-5.95, 0.77, 7.49], [-7.41, 2.12, 7.47], [-7.2, 4.9, 7.47], [-5.38, 0.87, 9.28], [-9.22, 3.64, 9.28], [-7.02, 2.78, 10.61], [-7.58, 0.01, 10.61], [-6.05, 1.32, 11.01], [-8.55, 4.09, 11.02], [-5.22, 4.97, 11.82], [-9.38, 2.2, 11.82], [-6.95, 1.14, 12.91], [-7.65, 3.91, 12.91], [-6.13, 4.81, 13.73], [-8.48, 2.03, 13.73], [-5.14, 3.34, 14.11], [-9.46, 0.57, 14.11], [-7.79, 2.5, 15.45], [-6.82, 5.27, 15.45], [-9.46, 4.43, 16.79], [-5.14, 1.66, 16.79], [-8.48, 2.97, 17.17], [-6.13, 0.19, 17.17], [-7.65, 1.09, 17.99], [-6.95, 3.86, 17.99], [-9.38, 2.81, 19.1], [-5.23, 0.02, 19.07], [-8.58, 0.93, 19.98], [-6.07, 3.68, 19.85], [-7.59, 4.99, 20.31], [-7.0, 2.21, 20.25], [-5.38, 4.03, 21.61], [-9.1, 1.48, 21.7], [-6.97, 0.58, 22.91], [-7.48, 3.42, 23.9], [-6.02, 4.59, 23.28], [-8.46, 1.66, 23.62], [-5.05, 2.73, 24.09], [-9.41, 5.5, 24.03], [-9.17, 0.57, 36.62], [-9.17, 3.34, 36.62], [-8.32, 2.02, 34.51], [-1.01, 0.64, 34.51], [-7.46, 3.48, 32.4], [-0.16, 2.1, 32.4], [-9.07, 0.81, 30.24], [-9.03, 3.58, 30.3], [-8.28, 2.24, 28.17], [-0.92, 0.8, 28.07], [0.2, 5.18, 25.98], [-0.05, 2.41, 26.04], [-1.87, 1.95, 36.62], [-1.87, 4.72, 36.62], [-1.01, 3.41, 34.51], [-3.45, 2.02, 34.51], [-0.16, 4.87, 32.4], [-2.59, 3.48, 32.4], [-1.74, 2.18, 30.22], [-1.73, 4.95, 30.28], [-0.9, 3.6, 28.19], [-3.34, 2.14, 28.04], [-2.42, 0.94, 25.86], [-2.35, 3.84, 26.05], [-4.3, 3.34, 36.62], [-4.3, 0.57, 36.62], [-3.45, 4.8, 34.51], [-5.88, 3.41, 34.51], [-2.59, 0.71, 32.4], [-5.03, 4.87, 32.4], [-4.14, 3.53, 30.22], [-4.16, 0.79, 30.28], [-3.32, 4.91, 28.2], [-5.78, 3.58, 28.1], [-4.8, 2.46, 25.97], [-4.84, 5.21, 26.1], [-6.74, 4.72, 36.62], [-6.74, 1.95, 36.62], [-5.88, 0.64, 34.51], [-8.32, 4.8, 34.51], [-5.03, 2.1, 32.4], [-7.46, 0.71, 32.4], [-6.59, 4.93, 30.26], [-6.61, 2.17, 30.26], [-5.76, 0.79, 28.23], [-8.18, 4.98, 28.16], [-7.41, 3.77, 25.93], [-7.28, 1.06, 26.11]], "largest_force_eV_per_A": 0.058}, "notes_on_the_results": {"warnings": ["Alone, the slab of Nb₂O₅ has states deep in its gap, as a face that isn't fully reconstructed does. Its bare levels, the dipole and the work may therefore be far from a real surface's, and so may the line-up where the crystals hardly bond."]}, "run_times": ["structure search with the learned potential PET-MAD and D3 (132 atoms): 222 s on 16 vCPUs (Intel Xeon).", "r²SCAN+rVV10 potentials and edges of a bulk crystal in our DFT code (14 atoms): 8 s on 16 vCPUs (Intel Xeon).", "HSE06 band edges of a bulk crystal in our DFT code (14 atoms): 19 s on 16 vCPUs (Intel Xeon).", "r²SCAN+rVV10 relaxation of a slab in our DFT code, 4 runs (48 to 132 atoms): 79 to 3,861 s each on 16 vCPUs (AMD EPYC, Intel Xeon).", "r²SCAN+rVV10 single point of a slab in our DFT code (132 atoms): 403 s on 60 vCPUs (Intel Xeon).", "r²SCAN+rVV10 single point of a slab in our DFT code, 2 runs (48 to 84 atoms): 130 to 452 s each on 16 vCPUs (Intel Xeon)."]}